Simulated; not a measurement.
{"series": "Ordered monolayers: R–SH → RS* + ½ H₂; bare Ta(110); 5.21 molecules per nm²", "what_changes": "the tail", "about": "These values are gathered from the members' own records, and the series may have further members that aren't given here. A pair of members is compared in the methods that have both. The methods disagree on it if two put it in opposite orders, each by more than any stated margin, and it's otherwise too close to tell if one is within that margin. Signs are counted likewise. A percentage is null where the mean size is within the margin. Agreement between methods doesn't show that they're right.", "quantities": [{"quantity": "the energy of the equation, per molecule, in eV", "methods_and_checks": ["Plane-wave PAW DFT in VASP 6.6.1, at 0 K with no vibrations. rev-vdW-DF2 relaxed the structures, and r²SCAN+rVV10, optB88-vdW and BEEF-vdW are single points on those. These calculations missed our marks against measured monolayers, as their changes of work function are off by 69 to 87%, mostly too negative, and their energies are unchecked. A second, harder search of 55 random layers found a packing over 0.1 eV lower for 3 of them, by up to 0.3 eV (16%). It moved their changes of work function, which depend strongly on the packing, by about 0.14 eV (12%) on average, and by up to 1.6 eV."], "members": [{"member": "R = ethyl", "rev-vdW-DF2": -2.74, "r²SCAN+rVV10": -3.02, "optB88-vdW": -2.72, "BEEF-vdW": -2.36}, {"member": "R = butyl", "rev-vdW-DF2": -2.85, "r²SCAN+rVV10": -3.14, "optB88-vdW": -2.89, "BEEF-vdW": -2.43}, {"member": "R = phenyl", "rev-vdW-DF2": -2.9, "r²SCAN+rVV10": -3.21, "optB88-vdW": -2.95, "BEEF-vdW": -2.38}, {"member": "R = benzyl", "rev-vdW-DF2": -2.83, "r²SCAN+rVV10": -3.15, "optB88-vdW": -2.92, "BEEF-vdW": -2.23}, {"member": "R = octyl", "rev-vdW-DF2": -3.18, "r²SCAN+rVV10": -3.48, "optB88-vdW": -3.37, "BEEF-vdW": -2.66}, {"member": "R = 11-aminoundecyl", "rev-vdW-DF2": -3.58, "r²SCAN+rVV10": -3.88, "optB88-vdW": -3.89, "BEEF-vdW": -2.96}, {"member": "R = 11-hydroxyundecyl", "rev-vdW-DF2": -3.59, "r²SCAN+rVV10": -3.91, "optB88-vdW": -3.91, "BEEF-vdW": -2.94}, {"member": "R = undec-10-enyl", "rev-vdW-DF2": -3.42, "r²SCAN+rVV10": -3.74, "optB88-vdW": -3.7, "BEEF-vdW": -2.82}, {"member": "R = undecyl", "rev-vdW-DF2": -3.44, "r²SCAN+rVV10": -3.74, "optB88-vdW": -3.73, "BEEF-vdW": -2.85}, {"member": "R = biphenyl-4-yl", "rev-vdW-DF2": -3.11, "r²SCAN+rVV10": -3.46, "optB88-vdW": -3.3, "BEEF-vdW": -2.35}, {"member": "R = dodecyl", "rev-vdW-DF2": -3.53, "r²SCAN+rVV10": -3.79, "optB88-vdW": -3.86, "BEEF-vdW": -2.98}, {"member": "R = octadecyl", "rev-vdW-DF2": -4.04, "r²SCAN+rVV10": -4.36, "optB88-vdW": -4.59, "BEEF-vdW": -3.27}], "agreement": {"margin": 0.1, "all methods": {"on_each_member's_sign": {"agree": 12, "disagree": 0}, "on_each_pair's_order": {"agree": 49, "disagree": 1, "too_close_to_tell": 16}}, "r²SCAN+rVV10 against rev-vdW-DF2": {"on_each_member's_sign": {"agree": 12, "disagree": 0}, "on_each_pair's_order": {"agree": 55, "disagree": 0, "too_close_to_tell": 11}, "mean_difference": -0.306, "mean_absolute_difference_as_percent_of_the_mean_size": 9.4, "mean_absolute_difference_in_changes_between_members_as_percent_of_their_mean_size": 5.6}, "optB88-vdW against rev-vdW-DF2": {"on_each_member's_sign": {"agree": 12, "disagree": 0}, "on_each_pair's_order": {"agree": 56, "disagree": 0, "too_close_to_tell": 10}, "mean_difference": -0.218, "mean_absolute_difference_as_percent_of_the_mean_size": 6.8, "mean_absolute_difference_in_changes_between_members_as_percent_of_their_mean_size": 40.0}, "BEEF-vdW against rev-vdW-DF2": {"on_each_member's_sign": {"agree": 12, "disagree": 0}, "on_each_pair's_order": {"agree": 50, "disagree": 0, "too_close_to_tell": 16}, "mean_difference": 0.582, "mean_absolute_difference_as_percent_of_the_mean_size": 17.8, "mean_absolute_difference_in_changes_between_members_as_percent_of_their_mean_size": 29.1}}}, {"quantity": "the change of work function, in eV", "methods_and_checks": ["Plane-wave PAW DFT in VASP 6.6.1, at 0 K with no vibrations. rev-vdW-DF2 relaxed the structures, and r²SCAN+rVV10, optB88-vdW and BEEF-vdW are single points on those. These calculations missed our marks against measured monolayers, as their changes of work function are off by 69 to 87%, mostly too negative, and their energies are unchecked. A second, harder search of 55 random layers found a packing over 0.1 eV lower for 3 of them, by up to 0.3 eV (16%). It moved their changes of work function, which depend strongly on the packing, by about 0.14 eV (12%) on average, and by up to 1.6 eV."], "members": [{"member": "R = ethyl", "rev-vdW-DF2": -2.47, "r²SCAN+rVV10": -2.7, "optB88-vdW": -2.44, "BEEF-vdW": -2.37}, {"member": "R = butyl", "rev-vdW-DF2": -2.59, "r²SCAN+rVV10": -2.78, "optB88-vdW": -2.55, "BEEF-vdW": -2.52}, {"member": "R = phenyl", "rev-vdW-DF2": -2.19, "r²SCAN+rVV10": -2.38, "optB88-vdW": -2.14, "BEEF-vdW": -2.12}, {"member": "R = benzyl", "rev-vdW-DF2": -2.13, "r²SCAN+rVV10": -2.34, "optB88-vdW": -2.09, "BEEF-vdW": -2.07}, {"member": "R = octyl", "rev-vdW-DF2": -2.59, "r²SCAN+rVV10": -2.78, "optB88-vdW": -2.55, "BEEF-vdW": -2.52}, {"member": "R = 11-aminoundecyl", "rev-vdW-DF2": -2.12, "r²SCAN+rVV10": -2.32, "optB88-vdW": -2.07, "BEEF-vdW": -2.04}, {"member": "R = 11-hydroxyundecyl", "rev-vdW-DF2": -1.94, "r²SCAN+rVV10": -2.14, "optB88-vdW": -1.9, "BEEF-vdW": -1.86}, {"member": "R = undec-10-enyl", "rev-vdW-DF2": -2.22, "r²SCAN+rVV10": -2.39, "optB88-vdW": -2.18, "BEEF-vdW": -2.14}, {"member": "R = undecyl", "rev-vdW-DF2": -2.5, "r²SCAN+rVV10": -2.69, "optB88-vdW": -2.46, "BEEF-vdW": -2.42}, {"member": "R = biphenyl-4-yl", "rev-vdW-DF2": -2.11, "r²SCAN+rVV10": -2.3, "optB88-vdW": -2.07, "BEEF-vdW": -2.04}, {"member": "R = dodecyl", "rev-vdW-DF2": -2.39, "r²SCAN+rVV10": -2.57, "optB88-vdW": -2.34, "BEEF-vdW": -2.31}, {"member": "R = octadecyl", "rev-vdW-DF2": -2.59, "r²SCAN+rVV10": -2.78, "optB88-vdW": -2.55, "BEEF-vdW": -2.53}], "agreement": {"margin": 0.3, "all methods": {"on_each_member's_sign": {"agree": 12, "disagree": 0}, "on_each_pair's_order": {"agree": 26, "disagree": 0, "too_close_to_tell": 40}}, "r²SCAN+rVV10 against rev-vdW-DF2": {"on_each_member's_sign": {"agree": 12, "disagree": 0}, "on_each_pair's_order": {"agree": 28, "disagree": 0, "too_close_to_tell": 38}, "mean_difference": -0.194, "mean_absolute_difference_as_percent_of_the_mean_size": 8.4, "mean_absolute_difference_in_changes_between_members_as_percent_of_their_mean_size": null}, "optB88-vdW against rev-vdW-DF2": {"on_each_member's_sign": {"agree": 12, "disagree": 0}, "on_each_pair's_order": {"agree": 28, "disagree": 0, "too_close_to_tell": 38}, "mean_difference": 0.0417, "mean_absolute_difference_as_percent_of_the_mean_size": 1.8, "mean_absolute_difference_in_changes_between_members_as_percent_of_their_mean_size": null}, "BEEF-vdW against rev-vdW-DF2": {"on_each_member's_sign": {"agree": 12, "disagree": 0}, "on_each_pair's_order": {"agree": 26, "disagree": 0, "too_close_to_tell": 40}, "mean_difference": 0.075, "mean_absolute_difference_as_percent_of_the_mean_size": 3.2, "mean_absolute_difference_in_changes_between_members_as_percent_of_their_mean_size": null}}}]}